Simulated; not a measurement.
{"series": "OH replaced by X (1.8 per nm², or 1/6 for each (1×1) cell of the unreconstructed face), on hydroxylated wurtzite ZnO(0001), with 5.6 bridging OH per nm²", "what_changes": "the halogen X", "about": "These values are gathered from the members' own records, and the series may have further members that aren't given here. A pair of members is compared in the methods that have both. The methods disagree on it if two put it in opposite orders, each by more than any stated margin, and it's otherwise too close to tell if one is within that margin. Signs are counted likewise. A percentage is null where the mean size is within the margin. Agreement between methods doesn't show that they're right.", "quantities": [{"quantity": "the mean energy of OH(surface) + HX(g) → X(surface) + H₂O(g), in eV", "methods_and_checks": ["r²SCAN+rVV10, on the lowest structures that a search on learned potentials and DFT's relaxations found. A mean or a change counts from the starting surface. RPBE, rev-vdW-DF2 and HSE06 are single points on the r²SCAN+rVV10 structures and lattice, and of those only rev-vdW-DF2 has dispersion. The cell keeps the untreated lattice, so a modified layer can be strained. Energies have no zero-point, thermal or spin–orbit terms, and none is a barrier. These values haven't been checked against measurements."], "members": [{"member": "F", "note": "The added atoms lie on the surface, and break none of its back bonds.", "r²SCAN+rVV10": -0.49, "RPBE": -0.55, "rev-vdW-DF2": -0.45, "HSE06": -0.52}, {"member": "Cl", "note": "Back bonds broken in the cell, besides those of the atoms that were exchanged: 2 (2 of them to the starting surface's bridging OH, NHₓ or F). Added atoms that lie beneath a neighbour: 0. New bonds among the surface's own atoms: 2 Zn–O.", "r²SCAN+rVV10": -1.15, "RPBE": -1.08, "rev-vdW-DF2": -1.09, "HSE06": -1.18}, {"member": "Br", "note": "Back bonds broken in the cell, besides those of the atoms that were exchanged: 2 (2 of them to the starting surface's bridging OH, NHₓ or F). Added atoms that lie beneath a neighbour: 0. New bonds among the surface's own atoms: 2 Zn–O.", "r²SCAN+rVV10": -1.38, "RPBE": -1.28, "rev-vdW-DF2": -1.31, "HSE06": -1.4}], "agreement": {"margin": 0.03, "all methods": {"on_each_member's_sign": {"agree": 3, "disagree": 0}, "on_each_pair's_order": {"agree": 3, "disagree": 0}}, "RPBE against r²SCAN+rVV10": {"on_each_member's_sign": {"agree": 3, "disagree": 0}, "on_each_pair's_order": {"agree": 3, "disagree": 0}, "mean_difference": 0.0367, "mean_absolute_difference_as_percent_of_the_mean_size": 7.6, "mean_absolute_difference_in_changes_between_members_as_percent_of_their_mean_size": 18.0}, "rev-vdW-DF2 against r²SCAN+rVV10": {"on_each_member's_sign": {"agree": 3, "disagree": 0}, "on_each_pair's_order": {"agree": 3, "disagree": 0}, "mean_difference": 0.0567, "mean_absolute_difference_as_percent_of_the_mean_size": 5.6, "mean_absolute_difference_in_changes_between_members_as_percent_of_their_mean_size": 3.4}, "HSE06 against r²SCAN+rVV10": {"on_each_member's_sign": {"agree": 3, "disagree": 0}, "on_each_pair's_order": {"agree": 3, "disagree": 0}, "mean_difference": -0.0267, "mean_absolute_difference_as_percent_of_the_mean_size": 2.6, "mean_absolute_difference_in_changes_between_members_as_percent_of_their_mean_size": 1.1}}}, {"quantity": "the rise of the vacuum level over the slab's inside, in eV", "methods_and_checks": [{"for": ["F"], "about": "r²SCAN+rVV10, on the lowest structures that a search on learned potentials and DFT's relaxations found. A mean or a change counts from the starting surface. RPBE, rev-vdW-DF2 and HSE06 are single points on the r²SCAN+rVV10 structures and lattice, and of those only rev-vdW-DF2 has dispersion. The cell keeps the untreated lattice, so a modified layer can be strained. Energies have no zero-point, thermal or spin–orbit terms, and none is a barrier. These values haven't been checked against measurements."}, {"for": ["Cl", "Br"], "about": "r²SCAN+rVV10, on the lowest structures that a search on learned potentials and DFT's relaxations found. A mean or a change counts from the starting surface. RPBE, rev-vdW-DF2 and HSE06 are single points on the r²SCAN+rVV10 structures and lattice, and of those only rev-vdW-DF2 has dispersion. The cell keeps the untreated lattice, so a modified layer can be strained. Energies have no zero-point, thermal or spin–orbit terms, and none is a barrier. These values haven't been checked against measurements. A rebuilt layer's shift of levels depends on the structure that its search ended in, which all the methods share. In 76 such layers a second search moved it by a mean 22% (0.24 eV) in r²SCAN+rVV10, and by up to 2 eV, with a change of sign. It moved 78 plain overlayers' shifts by a mean 4%, and seven of those by 0.05 to 0.5 eV."}], "members": [{"member": "F", "r²SCAN+rVV10": 0.82, "RPBE": 0.78, "rev-vdW-DF2": 0.8, "HSE06": 0.85}, {"member": "Cl", "r²SCAN+rVV10": 1.37, "RPBE": 1.32, "rev-vdW-DF2": 1.3, "HSE06": 1.45}, {"member": "Br", "r²SCAN+rVV10": 1.47, "RPBE": 1.41, "rev-vdW-DF2": 1.38, "HSE06": 1.55}], "agreement": {"margin": 0.03, "all methods": {"on_each_member's_sign": {"agree": 3, "disagree": 0}, "on_each_pair's_order": {"agree": 3, "disagree": 0}}, "RPBE against r²SCAN+rVV10": {"on_each_member's_sign": {"agree": 3, "disagree": 0}, "on_each_pair's_order": {"agree": 3, "disagree": 0}, "mean_difference": -0.05, "mean_absolute_difference_as_percent_of_the_mean_size": 4.1, "mean_absolute_difference_in_changes_between_members_as_percent_of_their_mean_size": 3.1}, "rev-vdW-DF2 against r²SCAN+rVV10": {"on_each_member's_sign": {"agree": 3, "disagree": 0}, "on_each_pair's_order": {"agree": 3, "disagree": 0}, "mean_difference": -0.06, "mean_absolute_difference_as_percent_of_the_mean_size": 4.9, "mean_absolute_difference_in_changes_between_members_as_percent_of_their_mean_size": 10.8}, "HSE06 against r²SCAN+rVV10": {"on_each_member's_sign": {"agree": 3, "disagree": 0}, "on_each_pair's_order": {"agree": 3, "disagree": 0}, "mean_difference": 0.0633, "mean_absolute_difference_as_percent_of_the_mean_size": 5.2, "mean_absolute_difference_in_changes_between_members_as_percent_of_their_mean_size": 7.7}}}, {"quantity": "the energy to take off ZnX₂(g), in eV", "methods_and_checks": ["r²SCAN+rVV10. Each value is one local removal from the lowest structure that a search found, with ligands from within 5 Å. What stays behind was only relaxed, so a value is an upper bound, and can jump by several eV between members with the atom that was within reach and how well its hole heals. All the methods share those structures, so their agreement doesn't make such a jump a trend in etching. None has been checked against a measurement. RPBE, rev-vdW-DF2 and HSE06 are single points on the r²SCAN+rVV10 structures and lattice, and of those only rev-vdW-DF2 has dispersion. The cell keeps the untreated lattice, so a modified layer can be strained. Energies have no zero-point, thermal or spin–orbit terms, and none is a barrier."], "members": [{"member": "F", "note": "Bonds cut: 5 Zn–F and 4 Zn–O. It had 1 of its 2 ligands, and took 1 from other atoms.", "r²SCAN+rVV10": 4.69, "RPBE": 2.89, "rev-vdW-DF2": 3.95, "HSE06": 3.88}, {"member": "Cl", "note": "Bonds cut: 4 Zn–O and 4 Zn–Cl. It had none of its 2 ligands, and took 2 from other atoms. With the rest in its lowest known form it would be 4.69 eV in r²SCAN+rVV10.", "r²SCAN+rVV10": 4.96, "RPBE": 2.93, "rev-vdW-DF2": 4.25, "HSE06": 4.05}, {"member": "Br", "note": "Bonds cut: 4 Zn–O and 4 Zn–Br. It had none of its 2 ligands, and took 2 from other atoms. With the rest in its lowest known form it would be 4.83 eV in r²SCAN+rVV10.", "r²SCAN+rVV10": 5.1, "RPBE": 2.97, "rev-vdW-DF2": 4.37, "HSE06": 4.12}], "agreement": {"margin": 0.03, "all methods": {"on_each_member's_sign": {"agree": 3, "disagree": 0}, "on_each_pair's_order": {"agree": 3, "disagree": 0}}, "RPBE against r²SCAN+rVV10": {"on_each_member's_sign": {"agree": 3, "disagree": 0}, "on_each_pair's_order": {"agree": 3, "disagree": 0}, "mean_difference": -1.99, "mean_absolute_difference_as_percent_of_the_mean_size": 40.4, "mean_absolute_difference_in_changes_between_members_as_percent_of_their_mean_size": 80.5}, "rev-vdW-DF2 against r²SCAN+rVV10": {"on_each_member's_sign": {"agree": 3, "disagree": 0}, "on_each_pair's_order": {"agree": 3, "disagree": 0}, "mean_difference": -0.727, "mean_absolute_difference_as_percent_of_the_mean_size": 14.8, "mean_absolute_difference_in_changes_between_members_as_percent_of_their_mean_size": 7.3}, "HSE06 against r²SCAN+rVV10": {"on_each_member's_sign": {"agree": 3, "disagree": 0}, "on_each_pair's_order": {"agree": 3, "disagree": 0}, "mean_difference": -0.9, "mean_absolute_difference_as_percent_of_the_mean_size": 18.3, "mean_absolute_difference_in_changes_between_members_as_percent_of_their_mean_size": 41.5}}}]}